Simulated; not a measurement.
{"material": "R-3m CdCN₂(01-12) on F-43m ZnTe(100)", "family": "junctions of semiconductors and insulators", "design": {"substrate": "ZnTe", "film": "CdCN2", "fit": 1}, "method": "One abrupt interface between two stoichiometric slabs in vacuum, at 0 K, with the film strained to the substrate. Indices are on the axes of each space group's standard setting. Each crystal was relaxed beforehand in r²SCAN+rVV10 in VASP. The learned potential PET-MAD ranked its faces and endings, and with D3 chose the arrangement, and but for magnetic metals and some other magnets set the film's thinning and inner displacements and each slab's far face, which DFT holds as they are. r²SCAN+rVV10 in our DFT code (PAW, 480 eV, dipole correction) relaxed up to 6 Å on each side of the interface, and the same atoms of each slab alone, for up to three pairs of endings. The values are those of the pair with the highest work of separation less the cost of its two cuts, which is the potential's less what the bare slabs gain in DFT. Band edges are those of the unstrained bulk crystals in HSE06, plus any spin–orbit shift from r²SCAN in VASP, lined up by the atoms' potentials in each slab's middle, and followed to the interface along any field there.", "check_against_measurements": {"summary": "The valence offsets were compared with published measurements on 103 pairs, whatever face was measured, and the conduction offsets on 40, many of them derived from measured gaps. They were 0.91 and 0.93 eV off (root mean square). Half of the valence offsets were within 0.38 eV, but 19 missed by over 1 eV, and the worst by 3.9 eV. Sorted afterwards, those with a face that is said to be made neutral by a partly filled plane, or with a warning of a field, did no better than predicting no change, and those with a gap of over 6 eV were about 1.2 eV off. The work and the dipole are unchecked. About a fifth of the library was added after this comparison: most of its magnets, ordered alloys and semimetals, every crystal of over 24 atoms, and those with Pr, Nd or a noble gas.", "properties": {"valence offset": {"bar": "missed, with a mean error in a change of 0.92 eV, against a bar of 0.35 and 1.76 for predicting no change", "least_change_taken_as_resolved": "0.95 eV"}, "conduction offset": {"bar": "missed, with a mean error in a change of 0.70 eV, against a bar of 0.35 and 1.42 for predicting no change", "least_change_taken_as_resolved": "0.95 eV"}}}, "known_limit": "Our DFT code often warns that a k-mesh, which is shifted off Γ, lacks the crystal's symmetry. For 107 bulk crystals with that warning, the HSE06 gaps were within 0.1 eV of VASP's. Its effect on the slabs is untested.", "warnings": ["Nothing tests how far the two crystals would react in time, or whether this interface could be grown. Other faces, endings or oxygen contents can give very different values."], "caution": "Some of these results are doubtful; see the notes after them.", "substrate": {"formula": "ZnTe", "space_group": "F-43m", "lattice_lengths_A": [6.085, 6.085, 6.085], "face": "(100)", "cells_in_the_ending": 2, "outer_planes_before_relaxing": "Zn, Te₂ at 1.5 Å", "on_the_relaxed_bare_face": "each element's outermost atom lies at a depth of 0.0 Å for Zn and 0.0 Å for Te", "hse06_gap_eV": 2.03, "r2scan_rvv10_gap_without_spin_orbit_coupling_eV": 1.83, "spin_orbit_coupling_included": true, "bare_ionisation_energy_eV": 5.19, "bare_electron_affinity_eV": 3.15}, "film": {"formula": "CdCN2", "space_group": "R-3m", "lattice_lengths_A": [3.533, 3.533, 14.586], "face": "(01-12)", "cells_in_the_ending": 1, "outer_planes_before_relaxing": "N, CdC at 0.5 Å, N at 1.0 Å, N at 2.8 Å", "on_the_relaxed_bare_face": "each element's outermost atom lies at a depth of 0.0 Å for N, 0.4 Å for C and 0.5 Å for Cd", "note": "The lattice lengths are the unstrained crystal's, and the bare levels the strained film's.", "hse06_gap_eV": 3.6, "r2scan_rvv10_gap_without_spin_orbit_coupling_eV": 2.73, "spin_orbit_coupling_included": true, "bare_ionisation_energy_eV": 5.76, "bare_electron_affinity_eV": 2.16}, "fit": "6 cells of CdCN₂(01-12) on 6 of ZnTe(100), with [20-2-1] along [001], in 111.1 Å² and 240 atoms; the film is strained by +4.4% and −4.8% in the plane and +0.9% along its normal", "values": {"valence_offset_eV": -1.18, "conduction_offset_eV": 0.38, "work_of_separation_J_per_m2": 0.52, "shortest_distance_across_A": 1.99, "interface_dipole_eV": -0.61, "alignment": "straddling (type I), with the lower conduction edge in ZnTe and the higher valence edge in ZnTe"}, "standard_errors": {}, "definitions": {"valence_offset_eV": "The film's valence edge less the substrate's.", "conduction_offset_eV": "The film's conduction edge less the substrate's.", "work_of_separation_J_per_m2": "The energy to part the interface into two relaxed slabs, with the film still strained.", "shortest_distance_across_A": "The shortest distance between an atom of the substrate and one of the film.", "interface_dipole_eV": "How far joining raises the film's levels against the substrate's, from where a common vacuum level puts them."}, "search": ["the learned potential PET-MAD, with D3's dispersion, relaxed 32 placings of 2 pairs of endings, and has a work of separation of 0.48 J/m² for this one", "ZnTe(100) is made neutral by a partly filled outer plane, and ends, before relaxing and in 2 cells of its face, in Zn, Te₂ at 1.5 Å", "CdCN₂ ends, before relaxing and in one cell of its face, in N, CdC at 0.5 Å, N at 1.0 Å, N at 2.8 Å"], "other_endings": ["in the same DFT with ZnTe ending in Te, Zn₂ at 1.5 Å, which ranks 0.57 J/m² behind: valence offset +0.78 eV, conduction offset +2.34 eV, dipole +0.36 eV and work of separation 0.18 J/m², with a bare ionisation energy of 6.17 eV for ZnTe and N–Te nearest across (its joined cell's furthest atom, of Zn, moved 0.71 Å)"], "bonding": "shortest distance across 1.99 Å (N–Zn, the film's atom first); contacts within 1.17 times their covalent radii and 0.7 Å of both atoms' shortest: N–Zn 2.7 per nm² at 1.99–2.08 Å, Cd–Te 3.6 per nm² at 3.04–3.24 Å", "structure": {"cell_A": [[4.303, 4.303, 0.0], [-12.909, 12.909, 0.0], [0.0, 0.0, 50.4]], "symbols": "Zn Te Te Zn Zn Te Te Zn Zn Te Te Zn Zn Te Te Zn Zn Te Te Zn Zn Te Te Zn Zn Te Te Zn Zn Te Te Zn Zn Te Te Zn Zn Te Te Zn Zn Te Te Zn Zn Te Te Zn Zn Te Te Zn Zn Te Te Zn Zn Te Te Zn Zn Te Te Zn Zn Te Te Zn Zn Te Te Zn N Cd C N N Cd C N N Cd C N N Cd C N N Cd C N N Cd C N N Cd C N N Cd C N N Cd C N N Cd C N N Cd C N N Cd C N N Cd C N N Cd C N N Cd C N N Cd C N N Cd C N N Cd C N N Cd C N N Cd C N N Cd C N N Cd C N N Cd C N N Cd C N N Cd C N N Cd C N N Cd C N N Cd C N N Cd C N N Cd C N N Cd C N N Cd C N N Cd C N N Cd C N N Cd C N N Cd C N N Cd C N N Cd C N N Cd C N N Cd C N N Cd C N N Cd C N", "substrate_atoms": 72, "positions_from_the_learned_potential_A": [[-4.31, 4.31, 7.19], [0.0, 6.18, 7.23], [0.0, 2.44, 7.24], [-2.15, 6.45, 8.83], [-2.15, 2.15, 8.83], [-2.16, 4.3, 10.37], [2.17, 4.3, 10.36], [-4.3, 4.3, 11.89], [-0.0, 4.3, 11.89], [-0.0, 6.45, 13.41], [-0.0, 2.15, 13.41], [-2.15, 6.45, 14.93], [-2.15, 2.15, 14.93], [-2.15, 4.3, 16.45], [2.15, 4.3, 16.45], [-4.3, 4.3, 17.98], [-0.0, 4.3, 17.98], [0.03, 6.45, 19.46], [0.04, 2.17, 19.49], [-2.12, 6.45, 20.99], [-2.15, 2.2, 21.01], [-2.26, 4.34, 22.53], [2.44, 4.4, 22.59], [0.08, 3.66, 23.21], [-8.61, 8.61, 7.19], [-4.3, 10.48, 7.23], [-4.3, 6.74, 7.24], [-6.45, 10.76, 8.83], [-6.45, 6.46, 8.83], [-6.47, 8.61, 10.37], [-2.14, 8.61, 10.36], [-8.61, 8.61, 11.89], [-4.3, 8.61, 11.89], [-4.3, 10.76, 13.41], [-4.3, 6.45, 13.41], [-6.45, 10.76, 14.93], [-6.45, 6.45, 14.93], [-6.45, 8.61, 16.45], [-2.15, 8.61, 16.45], [-8.61, 8.61, 17.98], [-4.3, 8.61, 17.98], [-4.4, 10.74, 19.47], [-4.3, 6.45, 19.47], [-6.54, 10.7, 21.07], [-2.2, 10.67, 20.91], [-6.83, 8.47, 22.49], [-2.03, 8.6, 22.5], [-4.43, 8.66, 23.24], [-0.0, 0.01, 7.19], [-8.6, 14.78, 7.23], [-8.6, 11.05, 7.24], [-10.75, 15.06, 8.83], [-10.76, 10.76, 8.83], [-10.77, 12.91, 10.37], [-6.44, 12.91, 10.36], [0.0, 0.0, 11.89], [-8.61, 12.91, 11.89], [-8.61, 15.06, 13.41], [-8.61, 10.76, 13.41], [2.15, 2.15, 14.93], [-10.76, 10.76, 14.93], [-10.76, 12.91, 16.45], [-6.45, 12.91, 16.45], [0.0, 0.0, 17.98], [-8.61, 12.91, 17.98], [-8.57, 15.05, 19.51], [-8.63, 10.77, 19.48], [2.18, 2.23, 21.05], [-10.71, 10.78, 21.08], [-10.93, 12.94, 22.6], [-6.27, 12.86, 22.62], [-8.58, 13.64, 23.21], [-1.85, 8.97, 43.21], [-3.41, 10.61, 42.71], [-1.97, 7.84, 42.79], [-5.67, 7.4, 42.36], [-4.2, 5.35, 40.4], [-5.72, 7.11, 39.97], [-3.57, 9.25, 39.9], [-3.65, 8.13, 39.42], [-5.76, 6.68, 37.65], [-3.78, 7.74, 37.11], [-1.63, 9.89, 37.11], [-1.8, 8.81, 36.57], [-0.22, 6.73, 34.8], [-1.82, 8.51, 34.26], [-3.26, 11.38, 34.26], [-3.43, 10.29, 33.72], [-1.85, 8.21, 31.96], [-3.46, 9.99, 31.42], [-2.02, 7.13, 31.42], [-5.78, 6.76, 30.87], [-4.35, 4.56, 29.09], [-5.84, 6.39, 28.58], [-3.66, 8.51, 28.67], [-3.75, 7.36, 28.27], [-5.83, 6.19, 26.11], [-3.72, 7.01, 25.99], [-1.64, 9.26, 25.94], [-1.75, 8.07, 25.8], [-2.57, 3.95, 43.21], [-4.13, 5.59, 42.71], [-2.69, 2.82, 42.79], [-2.08, 6.68, 42.36], [-0.62, 4.63, 40.4], [-2.13, 6.39, 39.97], [0.02, 8.53, 39.9], [-0.07, 7.41, 39.42], [-2.18, 5.96, 37.65], [-0.19, 7.02, 37.11], [-2.35, 4.87, 37.11], [-2.52, 3.79, 36.57], [-0.94, 1.71, 34.8], [-2.54, 3.49, 34.26], [-3.98, 6.36, 34.26], [-4.15, 5.27, 33.72], [-2.57, 3.19, 31.96], [-4.17, 4.97, 31.42], [1.56, 6.41, 31.42], [-2.2, 6.04, 30.87], [-0.75, 3.76, 29.13], [-2.26, 5.53, 28.64], [-0.13, 7.72, 28.68], [-0.2, 6.57, 28.26], [-2.31, 5.19, 26.24], [-0.36, 6.3, 25.96], [-2.52, 4.02, 25.88], [-2.72, 2.89, 25.52], [-8.31, 15.43, 43.21], [3.05, 4.16, 42.71], [-8.42, 14.29, 42.79], [0.79, 0.94, 42.36], [-10.66, 11.8, 40.4], [-12.17, 13.56, 39.97], [-10.02, 15.71, 39.9], [-10.11, 14.58, 39.42], [-12.22, 13.13, 37.65], [-10.23, 14.19, 37.11], [-8.08, 16.35, 37.11], [-8.26, 15.26, 36.57], [-6.68, 13.18, 34.8], [-8.28, 14.96, 34.26], [3.19, 4.93, 34.26], [3.02, 3.84, 33.72], [-8.31, 14.67, 31.96], [3.0, 3.54, 31.42], [-8.48, 13.58, 31.42], [-12.24, 13.21, 30.87], [-10.7, 11.12, 29.04], [-12.29, 12.81, 28.56], [-10.15, 14.95, 28.5], [-10.28, 13.89, 27.9], [-8.12, 16.73, 26.12], [-10.45, 13.43, 25.64], [-8.4, 15.72, 25.47], [-8.7, 14.72, 24.86], [1.02, 3.24, 43.21], [-0.54, 4.88, 42.71], [0.9, 2.1, 42.79], [1.5, 5.96, 42.36], [2.97, 3.91, 40.4], [1.45, 5.67, 39.97], [-0.7, 3.51, 39.9], [-0.78, 2.39, 39.42], [1.41, 5.24, 37.65], [-0.91, 2.0, 37.11], [1.24, 4.16, 37.11], [1.07, 3.07, 36.57], [-10.26, 13.9, 34.8], [1.05, 2.77, 34.26], [-0.39, 5.64, 34.26], [-0.56, 4.56, 33.72], [1.01, 2.48, 31.96], [-0.59, 4.26, 31.42], [0.85, 1.39, 31.42], [1.39, 5.33, 30.87], [2.9, 3.1, 29.1], [1.34, 4.84, 28.63], [-0.83, 2.67, 28.57], [-0.91, 1.58, 28.01], [1.18, 4.34, 26.35], [3.11, 5.47, 25.67], [0.81, 3.41, 25.65], [0.46, 2.52, 24.88], [-9.02, 10.41, 43.21], [-10.58, 12.05, 42.71], [-9.14, 9.27, 42.79], [-8.54, 13.13, 42.36], [-7.07, 11.09, 40.4], [-8.59, 12.84, 39.97], [-6.44, 14.99, 39.9], [-6.52, 13.87, 39.42], [-8.63, 12.42, 37.65], [-6.65, 13.48, 37.11], [-8.8, 11.33, 37.11], [-8.97, 10.24, 36.57], [-7.39, 8.16, 34.8], [-8.99, 9.94, 34.26], [-10.43, 12.81, 34.26], [-10.6, 11.73, 33.72], [-9.03, 9.65, 31.96], [-10.63, 11.43, 31.42], [-4.89, 12.87, 31.42], [-8.65, 12.5, 30.87], [-7.14, 10.42, 29.04], [-8.65, 12.19, 28.52], [-6.49, 14.32, 28.51], [-6.6, 13.21, 27.99], [-8.61, 11.99, 26.07], [-6.49, 12.81, 25.67], [-8.7, 10.78, 25.78], [-8.79, 9.61, 25.52], [-5.44, 9.69, 43.21], [-6.99, 11.33, 42.71], [-5.56, 8.55, 42.79], [-4.95, 12.42, 42.36], [-3.49, 10.37, 40.4], [-5.0, 12.13, 39.97], [-7.15, 9.97, 39.9], [-7.24, 8.85, 39.42], [-5.04, 11.7, 37.65], [-7.36, 8.46, 37.11], [-5.21, 10.61, 37.11], [-5.39, 9.53, 36.57], [-3.81, 7.45, 34.8], [-5.41, 9.23, 34.26], [-6.85, 12.1, 34.26], [-7.02, 11.01, 33.72], [-5.44, 8.93, 31.96], [-7.04, 10.71, 31.42], [-5.61, 7.85, 31.42], [-5.06, 11.78, 30.87], [-3.57, 9.67, 29.08], [-5.04, 11.47, 28.56], [-7.2, 9.31, 28.54], [-7.26, 8.19, 28.03], [-5.01, 11.09, 26.2], [-7.2, 7.98, 25.63], [-4.93, 9.98, 25.71], [-4.88, 8.86, 25.21]], "relaxed_positions_A": [[-4.31, 4.31, 7.19], [0.0, 6.18, 7.23], [0.0, 2.44, 7.24], [-2.15, 6.45, 8.83], [-2.15, 2.15, 8.83], [-2.16, 4.3, 10.37], [2.17, 4.3, 10.36], [-4.3, 4.3, 11.89], [0.0, 4.3, 11.89], [0.0, 6.45, 13.41], [0.0, 2.15, 13.41], [-2.15, 6.45, 14.93], [-2.15, 2.15, 14.93], [-2.15, 4.3, 16.45], [2.15, 4.3, 16.45], [-4.3, 4.3, 17.98], [0.0, 4.3, 17.98], [0.04, 6.45, 19.47], [0.03, 2.17, 19.51], [-2.11, 6.45, 20.99], [-2.16, 2.21, 21.04], [-2.26, 4.36, 22.57], [2.44, 4.4, 22.62], [0.08, 3.66, 23.2], [-8.61, 8.61, 7.19], [-4.3, 10.48, 7.23], [-4.3, 6.74, 7.24], [-6.45, 10.76, 8.83], [-6.45, 6.46, 8.83], [-6.47, 8.61, 10.37], [-2.14, 8.61, 10.36], [-8.61, 8.61, 11.89], [-4.3, 8.61, 11.89], [-4.3, 10.76, 13.41], [-4.3, 6.45, 13.41], [-6.45, 10.76, 14.93], [-6.45, 6.45, 14.93], [-6.45, 8.61, 16.45], [-2.15, 8.61, 16.45], [-8.61, 8.61, 17.98], [-4.3, 8.61, 17.98], [-4.39, 10.74, 19.48], [-4.3, 6.46, 19.48], [-6.54, 10.68, 21.06], [-2.19, 10.64, 20.91], [-6.8, 8.45, 22.49], [-2.0, 8.59, 22.52], [-4.41, 8.68, 23.23], [-0.0, 0.01, 7.19], [-8.6, 14.78, 7.23], [-8.6, 11.05, 7.24], [-10.75, 15.06, 8.83], [-10.76, 10.76, 8.83], [-10.77, 12.91, 10.37], [-6.44, 12.91, 10.36], [0.0, 0.0, 11.89], [-8.61, 12.91, 11.89], [-8.61, 15.06, 13.41], [-8.61, 10.76, 13.41], [2.15, 2.15, 14.93], [-10.76, 10.76, 14.93], [-10.76, 12.91, 16.45], [-6.45, 12.91, 16.45], [0.0, 0.0, 17.98], [-8.61, 12.91, 17.98], [-8.57, 15.05, 19.53], [-8.63, 10.77, 19.49], [2.18, 2.23, 21.05], [-10.7, 10.77, 21.08], [-10.92, 12.94, 22.62], [-6.25, 12.84, 22.6], [-8.55, 13.64, 23.19], [-1.84, 9.02, 43.18], [-3.4, 10.66, 42.68], [-1.96, 7.88, 42.76], [-5.66, 7.44, 42.33], [-4.19, 5.39, 40.37], [-5.71, 7.15, 39.94], [-3.56, 9.29, 39.87], [-3.64, 8.17, 39.39], [-5.75, 6.72, 37.62], [-3.77, 7.78, 37.08], [-1.62, 9.94, 37.08], [-1.79, 8.85, 36.54], [-0.21, 6.77, 34.77], [-1.81, 8.55, 34.23], [-3.25, 11.42, 34.23], [-3.42, 10.34, 33.69], [-1.84, 8.26, 31.93], [-3.45, 10.04, 31.39], [-2.01, 7.17, 31.39], [-5.77, 6.8, 30.84], [-4.35, 4.58, 29.08], [-5.84, 6.41, 28.54], [-3.66, 8.53, 28.64], [-3.76, 7.38, 28.22], [-5.84, 6.19, 26.12], [-3.73, 7.01, 25.94], [-1.64, 9.26, 25.96], [-1.74, 8.07, 25.83], [-2.56, 4.0, 43.18], [-4.12, 5.64, 42.68], [-2.68, 2.86, 42.76], [-2.07, 6.72, 42.33], [-0.61, 4.67, 40.37], [-2.12, 6.43, 39.94], [0.03, 8.58, 39.87], [-0.06, 7.45, 39.39], [-2.17, 6.0, 37.62], [-0.18, 7.07, 37.08], [-2.34, 4.92, 37.08], [-2.51, 3.83, 36.54], [-0.93, 1.75, 34.77], [-2.53, 3.53, 34.23], [-3.97, 6.4, 34.23], [-4.14, 5.32, 33.69], [-2.56, 3.24, 31.93], [-4.16, 5.02, 31.39], [1.57, 6.45, 31.39], [-2.19, 6.08, 30.84], [-0.74, 3.78, 29.11], [-2.25, 5.56, 28.61], [-0.11, 7.73, 28.65], [-0.18, 6.59, 28.22], [-2.31, 5.2, 26.26], [-0.35, 6.29, 25.91], [-2.51, 4.03, 25.9], [-2.69, 2.89, 25.53], [-8.3, 15.47, 43.18], [3.06, 4.2, 42.68], [-8.41, 14.33, 42.76], [0.8, 0.98, 42.33], [-10.65, 11.85, 40.37], [-12.16, 13.6, 39.94], [-10.01, 15.75, 39.87], [-10.1, 14.63, 39.39], [-12.21, 13.17, 37.62], [-10.22, 14.24, 37.08], [-8.07, 16.39, 37.08], [-8.25, 15.31, 36.54], [-6.67, 13.23, 34.77], [-8.27, 15.01, 34.23], [3.2, 4.97, 34.23], [3.03, 3.88, 33.69], [-8.3, 14.71, 31.93], [3.01, 3.58, 31.39], [-8.47, 13.62, 31.39], [-12.23, 13.26, 30.84], [-10.72, 11.15, 29.03], [-12.29, 12.83, 28.52], [-10.15, 14.98, 28.47], [-10.28, 13.93, 27.86], [-8.14, 16.73, 26.13], [-10.44, 13.43, 25.6], [-8.36, 15.7, 25.49], [-8.59, 14.68, 24.88], [1.03, 3.28, 43.18], [-0.53, 4.92, 42.68], [0.91, 2.14, 42.76], [1.51, 6.0, 42.33], [2.98, 3.96, 40.37], [1.46, 5.71, 39.94], [-0.69, 3.56, 39.87], [-0.77, 2.43, 39.39], [1.42, 5.29, 37.62], [-0.9, 2.04, 37.08], [1.25, 4.2, 37.08], [1.08, 3.11, 36.54], [-10.25, 13.94, 34.77], [1.06, 2.81, 34.23], [-0.38, 5.69, 34.23], [-0.55, 4.6, 33.69], [1.02, 2.52, 31.93], [-0.58, 4.3, 31.39], [0.86, 1.43, 31.39], [1.4, 5.37, 30.84], [2.89, 3.12, 29.09], [1.35, 4.87, 28.59], [-0.82, 2.69, 28.55], [-0.89, 1.6, 27.98], [1.17, 4.36, 26.34], [3.12, 5.45, 25.61], [0.82, 3.4, 25.67], [0.49, 2.51, 24.88], [-9.02, 10.45, 43.18], [-10.57, 12.09, 42.68], [-9.13, 9.31, 42.76], [-8.53, 13.18, 42.33], [-7.06, 11.13, 40.37], [-8.58, 12.89, 39.94], [-6.43, 15.03, 39.87], [-6.51, 13.91, 39.39], [-8.62, 12.46, 37.62], [-6.64, 13.52, 37.08], [-8.79, 11.37, 37.08], [-8.96, 10.29, 36.54], [-7.38, 8.21, 34.77], [-8.99, 9.98, 34.23], [-10.42, 12.86, 34.23], [-10.59, 11.77, 33.69], [-9.02, 9.69, 31.93], [-10.62, 11.47, 31.39], [-4.88, 12.91, 31.39], [-8.64, 12.54, 30.84], [-7.15, 10.44, 29.04], [-8.65, 12.2, 28.48], [-6.5, 14.34, 28.5], [-6.6, 13.24, 27.97], [-8.64, 11.97, 26.09], [-6.52, 12.82, 25.62], [-8.72, 10.76, 25.8], [-8.81, 9.59, 25.52], [-5.43, 9.73, 43.18], [-6.98, 11.37, 42.68], [-5.55, 8.6, 42.76], [-4.94, 12.46, 42.33], [-3.48, 10.41, 40.37], [-4.99, 12.17, 39.94], [-7.14, 10.01, 39.87], [-7.23, 8.89, 39.39], [-5.03, 11.74, 37.62], [-7.35, 8.5, 37.08], [-5.2, 10.65, 37.08], [-5.38, 9.57, 36.54], [-3.8, 7.49, 34.77], [-5.4, 9.27, 34.23], [-6.84, 12.14, 34.23], [-7.01, 11.05, 33.69], [-5.43, 8.97, 31.93], [-7.03, 10.75, 31.39], [-5.6, 7.89, 31.39], [-5.05, 11.82, 30.84], [-3.57, 9.68, 29.06], [-5.04, 11.49, 28.52], [-7.2, 9.32, 28.51], [-7.25, 8.22, 27.98], [-5.05, 11.1, 26.22], [-7.23, 7.96, 25.58], [-4.95, 9.98, 25.73], [-4.88, 8.87, 25.21]], "largest_force_eV_per_A": 0.025}, "notes_on_the_results": {"warnings": ["ZnTe's bare levels, and so the dipole, are those of its partly filled plane, and may be far from a real surface's. So may the line-up, where the crystals hardly bond.", "Alone, the slab of ZnTe has rearranged, moving an atom of Zn by 1.4 Å, much as in the joined cell. Its bare levels are that slab's, and the work is measured against it."]}, "run_times": ["structure search with the learned potential PET-MAD and D3 (240 atoms): 901 s on 16 vCPUs (AMD EPYC).", "r²SCAN+rVV10 potentials and edges of a bulk crystal in our DFT code, 2 runs (2 to 4 atoms): 4 s each on 16 vCPUs (AMD EPYC).", "HSE06 band edges of a bulk crystal in our DFT code, 2 runs (2 to 4 atoms): 6 to 26 s each on 16 vCPUs (AMD EPYC, Intel Xeon).", "r²SCAN+rVV10 relaxation of a slab in our DFT code, 5 runs (72 to 240 atoms): 109 to 3,416 s each on 16 vCPUs (AMD EPYC, Intel Xeon).", "r²SCAN+rVV10 single point of a slab in our DFT code, 5 runs (72 to 240 atoms): 125 to 414 s each on 16 vCPUs (AMD EPYC, Intel Xeon)."]}